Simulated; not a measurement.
{"property": "structure and energy of a dislocation's core", "host": "BAs", "host_structure": "zinc-blende", "dislocation": "perfect screw dislocation", "burgers_vector": "1/2⟨110⟩, 3.38 Å long", "line": "⟨110⟩", "form": "a bonding from a further search, split or spread over 7 Å", "series": "The perfect screw dislocation by host and by form, and the dislocations of BAs.", "cell": "A periodic cell of 288 atoms, 6.8 Å long along the line, has two straight dislocations of opposite sign. Each lies 17 Å from the nearest other, and the cell was strained to cancel its mean stress, except along the line. They were begun undissociated, and the cell is too small for widely split partials.", "method": "Plane-wave PAW DFT, at 0 K, with no vibrations or spin–orbit coupling. Every run has a cutoff of 330 eV (the middle of its fade, and below the program's default for many elements), with the DFT code's larger frozen core for As, and Gaussian smearing of 0.01 eV. r²SCAN relaxed the structures, at its own lattice. The values in HSE06 and a dielectric-dependent r²SCAN hybrid (10.7% exact exchange, which is 1/ε∞ in r²SCAN) are single points on those. Each supercell's energy follows the DFT code's search for lower electronic states, magnetic ones included. Forces are under 0.005 eV/Å on a 1×1×2 k-mesh that is shifted by a quarter step. The final energies and bands are on Γ-centred meshes, of 1×1×6 in r²SCAN, and 1×1×4 in HSE06 and the dielectric-dependent r²SCAN hybrid.", "search": "Classical potentials, fitted to other crystals of this sort or to this one, relaxed 7580 starts from elasticity, some after heating. DFT relaxed 2 of their low or well-known forms. It also relaxed 2 from further searches in this crystal or its relatives, by DFT or with a potential's help. The learned potential PET-MAD then relaxed 320 random leaps from the lowest, and DFT relaxed 1 of its other forms. Only neutral, stoichiometric cells of this period were tried.", "definition": "Energies are for each Å of one dislocation, as the mean of the two. The excess is over the same atoms in the perfect crystal, and depends on this cell. The core's energy is that less the array's anisotropic elastic energy, such that a lone dipole of width d along x has 2 E_core + 2 K ln(d/b). So it depends on the choice of b as the core's radius. The excess volume is the cell's over the crystal's for the same atoms, at the crystal's length along the line. Forms are compared by the core's energy, with r²SCAN's elastic energies in every method.", "known_errors": "This kind of calculation missed its check against measurements. Only 4 of 11 HSE06 level depths were within a factor of 1.5 (median error 61%), and those of partials in CdTe, ZnSe and GaN, which charge each other in these cells, were 680–850% too deep. r²SCAN matched 9 of 11 imaged forms, no better than guessing, missing AlN's edge and GaN's mixed core. Two spacings in CdTe were 1% and 11% too wide. Energies and bond lengths are unchecked. For the lowest forms of 12 partials and Lomer dislocations, a cell with 1.8 times the atoms changed the core's energy by 0.005 eV/Å (2%) on average, and the array's HSE06 gap by 0.05 eV (5%). Split and metallic cores can change several times as much. In 19 random cases, twice as many leaps from another seed found a lower form twice, by up to 0.015 eV/Å (4%), and once missed the first search's, by 0.07 eV/Å (12%). In 58 tests of r²SCAN, PBEsol and RPBE on small cells, these settings gave forces within 0.5% of those at 600 eV with the default cores.", "doubts": ["Some of these results are doubtful; see the notes after them."], "excess_energy_eV_per_ang": {"r²SCAN": 1.374, "HSE06": 1.399, "dielectric-dependent r²SCAN hybrid": 1.423}, "agreement": "They span 0.049 eV/Å, or 4% of their mean size.", "in_r²SCAN": {"core_energy_eV_per_ang": 0.591, "elastic_energy_eV_per_ang": 0.783, "prefactor_K_eV_per_ang": 0.751, "excess_volume_ang3_per_ang": 3.0, "crystal": {"lattice_ang": {"a": 4.785}, "stiffness_GPa": {"C11": 289, "C12": 66, "C44": 157}}}, "forms": {"energy_over_r²SCAN's_lowest_form_eV_per_ang": {"a bonding from a further search, split or spread over 7 Å": {"r²SCAN": 0.0, "HSE06": 0.0, "dielectric-dependent r²SCAN hybrid": 0.0}, "glide set, reconstructed with a double period": {"r²SCAN": 0.081, "HSE06": 0.096, "dielectric-dependent r²SCAN hybrid": 0.087}, "shuffle set, in the middle of a six-membered ring (rings as seen along the line)": {"r²SCAN": 0.364, "HSE06": 0.374, "dielectric-dependent r²SCAN hybrid": 0.369}}, "agreement": "No method puts another form more than 0.005 eV/Å below r²SCAN's lowest."}, "Kohn_Sham_levels": {"about": "In eV above the perfect crystal's valence edge, as the potential at the atoms farthest from the cores places it, and at the mesh's k-points. Each lowest_empty_level includes any fall that r²SCAN finds on a mesh with 3×3 points across the line, which catches valleys away from Γ. They include the shifts from the array's strain. Where has_gap is false, bands overlap or are partly filled. bands has up to four filled and four empty ones that reach into the gap (in a magnetic cell each is one spin's), each as its lowest and highest level, its filling, and at its end nearest mid-gap its shares within 2.3 bonds of each core (where an even spread gives 0.12).", "r²SCAN": {"crystal's_gap": 1.4, "highest_filled_level": 0.11, "lowest_empty_level": 0.91, "has_gap": true}, "HSE06": {"crystal's_gap": 1.84, "highest_filled_level": 0.11, "lowest_empty_level": 1.38, "has_gap": true, "bands": [[-0.49, 0.06, 1.0, 0.12, 0.12], [-0.45, 0.11, 1.0, 0.09, 0.09], [1.38, 1.62, 0.0, 0.3, 0.41], [1.4, 1.68, 0.0, 0.42, 0.3], [1.75, 2.18, 0.0, 0.1, 0.13]]}, "dielectric-dependent r²SCAN hybrid": {"crystal's_gap": 1.9, "highest_filled_level": 0.11, "lowest_empty_level": 1.39, "has_gap": true}}, "structure_in_r²SCAN": {"about": "z is along the line, and y normal to {111}. The atoms nearest to a core are given as element, x, y and z in Å from its middle, and Löwdin charge in e (less the cell's mean). Atoms count as bonded within 1.2 times the crystal's bond, and like ones that share no unlike neighbour within 1.22 times their covalent radii's sum and 1.4 bonds (1.5 if both lack a neighbour).", "cell_ang": [[18.08, -16.62, 1.69], [17.35, 16.62, -1.69], [0.0, 0.0, 6.77]], "one of the two cores": {"period_ang": 6.77, "in_6.77_ang_of_line": {"rings_of_3_4_5_or_7_atoms": {"5": 6}, "atoms_without_their_four_usual_neighbours": {"As bonded to 1 As and 3 B": 2, "B bonded to 3 As and 1 B": 2}}, "shortest_and_longest_bonds_ang": {"B–As": [1.99, 2.23], "As–As": [2.61, 2.61], "B–B": [1.82, 1.82]}, "least_and_greatest_bond_angle_deg": [85, 130], "least_and_greatest_Voronoi_volume_percent_over_the_crystal's": [-10.0, 14.1], "atoms": ["As -0.13 -0.42 1.03 0.62", "As -0.10 -0.45 4.56 0.55", "B 0.79 0.25 2.77 -0.59", "B 1.04 0.22 6.19 -0.59", "B -1.81 0.46 5.44 -0.49", "B -1.82 0.49 0.50 -0.51", "B -0.32 -2.52 4.30 -0.56", "B -0.34 -2.52 0.89 -0.57", "As 1.16 2.31 2.59 0.55", "As 1.23 2.30 5.98 0.56", "As 2.61 -0.67 2.63 0.50", "As 2.73 -0.68 0.02 0.54", "As -1.74 2.40 4.62 0.55", "As -1.73 2.45 1.08 0.60", "B 0.22 3.04 4.36 -0.57", "B 0.24 3.07 0.93 -0.58", "As 0.61 -3.28 2.64 0.59", "As 0.64 -3.28 6.03 0.59", "As -3.50 -0.35 1.55 0.49", "As -3.59 -0.39 5.05 0.59", "B 2.58 -2.70 2.83 -0.60", "B 2.62 -2.67 6.30 -0.60", "As -2.34 -3.12 3.88 0.53", "As -2.34 -3.15 0.49 0.55"]}}, "notes_on_the_results": {"doubts": ["A core is split or spread over 7 Å, so its parts lie nearer to the other dislocation than its middle does, and its energy depends on this cell more than a compact one's.", "The lowest form here is split into two 30° partials, side by side. "]}, "run_times": ["r²SCAN relaxations of a clean dipole's atoms and cell, in the DFT code, 2 runs (288 atoms): 360 to 601 s each on 8 vCPUs (AMD EPYC).", "r²SCAN band edges of a clean dipole, in the DFT code, 2 runs (288 atoms): 65 to 121 s each on 16 vCPUs (Intel Xeon).", "r²SCAN band edges of a clean dipole, in the DFT code (288 atoms): 272 s on 60 vCPUs (Intel Xeon).", "r²SCAN single point of a clean dipole, with a search for lower electronic states, in the DFT code (288 atoms): 265 s on 16 vCPUs (Intel Xeon).", "HSE06 single point of a clean dipole, with a search for lower electronic states, in the DFT code (288 atoms): 803 s on 16 vCPUs (Intel Xeon).", "dielectric-dependent r²SCAN hybrid single point of a clean dipole, with a search for lower electronic states, in the DFT code (288 atoms): 2,239 s on 16 vCPUs (Intel Xeon).", "a search for other forms of the cores, with the learned potential PET-MAD, 2 runs (288 atoms): 483 to 746 s each on 16 vCPUs (AMD EPYC).", "r²SCAN single point of the perfect supercell, with a search for lower electronic states, in the DFT code (288 atoms): 108 s on 16 vCPUs (AMD EPYC).", "HSE06 single point of the perfect supercell, with a search for lower electronic states, in the DFT code (288 atoms): 19 s on one H100.", "dielectric-dependent r²SCAN hybrid single point of the perfect supercell, with a search for lower electronic states, in the DFT code (288 atoms): 28 s on one H200.", "r²SCAN relaxations of a clean dipole's atoms and cell, in the DFT code (288 atoms): 21 s on one H100."]}